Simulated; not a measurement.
{"formula": "Mn2Pd5As", "space_group": "Pbam", "property": "orbital make-up of the electronic states", "method": {"name": "r²SCAN, with Löwdin's projections of the states", "program": "our DFT code", "known_error": "In our tests on 61 crystals, our DFT code and VASP agreed within 0.05 eV on a centre and 1 point on a share nine times in ten, but another choice of orbitals often changes a share by 10 to 60% of itself, and typically moves a centre by 0.1 eV, or by 0.3 for an early metal's d and 0.7 for a metal's p."}, "notes": ["Our DFT code projects the states on free atoms' orbitals, made orthogonal by Löwdin's method, and our own script averages over energy, so counts and shares are approximate.", "A shell's centre is the mean energy of the middle 80% of its filled states, over all its element's atoms, and its marks are the means around their 10% and 90% points. Its count includes its share of the bonds, so a formally empty shell has one too.", "Energies are from the Fermi level, and states are counted down to −12 eV, or −17 for As 4s and As 4p. A shell may have gaps between its marks, so its centre is a mean and needn't be a level. Weight in a distant band can pull a mark far out, and the centre too.", "Densities of states are of both spins, and are converged to about 5%, except beside narrow peaks and in dips. Those at the Fermi level are averaged over about 0.1 eV, so beside a steep edge they take in its tail.", "The rest of the states lies in shells that aren't named, such as most elements' outer s, or in no orbital, as between the atoms. Most metals' empty p shells aren't projected on, so their neighbours' counts and shares take in part of that weight.", "The remaining notes are on the crystal's structure and ground state.", "r²SCAN can give a metal moments that are too large, or that the real one lacks, and can choose the wrong order."], "structure": {"cell": {"a": 5.464, "b": 10.658, "c": 4.132}, "sites": [["Mn", "4g", 0.1713, 0.1435, 0], ["Pd", "2b", 0, 0, 0.5], ["Pd", "4g", 0.188, 0.3948, 0], ["Pd", "4h", 0.0735, 0.7392, 0.5], ["As", "2d", 0, 0.5, 0.5]], "relaxed_in": "r²SCAN", "starting_structure": "a guess, made by putting other elements into another crystal's structure, and relaxing or resizing it with learned potentials"}, "values": {"filled_shells": {"Mn 3d": {"electrons_per_atom": 5.4, "centre_eV": -3.45, "lower_mark_eV": -5.1, "upper_mark_eV": -1.7}, "Pd 4d": {"electrons_per_atom": 9.3, "centre_eV": -3.35, "lower_mark_eV": -5.3, "upper_mark_eV": -1.6}, "As 4s": {"electrons_per_atom": 1.7, "centre_eV": -12.03, "lower_mark_eV": -12.9, "upper_mark_eV": -3.4}, "As 4p": {"electrons_per_atom": 3.6, "centre_eV": -4.95, "lower_mark_eV": -6.9, "upper_mark_eV": -1.0}}, "states_at_the_fermi_level_per_eV_per_atom": 0.4, "mean_states_per_eV_per_atom_in_ranges_from_the_fermi_level": {"−1.5 to 0 eV": 0.49, "−0.3 to 0 eV": 0.33, "0 to 0.3 eV": 0.38, "0 to 1.5 eV": 0.45}, "shares_at_the_fermi_level_percent": {"Pd 4d": 46, "As 4p": 15, "Mn 3d": 6, "As 4s": 4, "the rest": 28}, "states_at_the_fermi_level_per_eV_per_atom_of_its_element": {"Mn 3d": 0.098, "Pd 4d": 0.3, "As 4s": 0.13, "As 4p": 0.48}}, "ground_state": {"method": "r²SCAN", "program": "our DFT code", "energy_above_hull_meV_per_atom": 20, "magnetic_order": "antiferromagnetic"}, "notes_on_the_results": {"notes": ["Within 1.5 eV of the Fermi level the density of states, per eV and atom and averaged over about 0.1 eV, is highest (1.19) at the lower end of that range. Within 1.5 eV of the Fermi level it is lowest (0.20) at −0.50 eV."]}, "run_times": {"this_property": ["Our DFT code, r²SCAN single point with density of states (16 atoms, 252 k-points, 1,344-point k-mesh for the density of states, spin-polarised): 3.4 min on 16 vCPUs (AMD EPYC)."]}}